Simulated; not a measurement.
{"material": "Pm-3m Sr₃SnO(111) on P6₃/mmc MoTe₂(0001)", "family": "metals on semiconductors and insulators", "design": {"substrate": "MoTe2", "film": "Sr3SnO", "fit": 1}, "method": "One abrupt interface between two stoichiometric slabs in vacuum, at 0 K, with the film strained to the substrate. Indices are on the axes of each space group's standard setting. Each crystal was relaxed beforehand in r²SCAN+rVV10 in VASP. The learned potential PET-MAD ranked its faces and endings, and with D3 chose the arrangement, and but for magnetic metals and some other magnets set the film's thinning and inner displacements and each slab's far face, which DFT holds as they are. r²SCAN+rVV10 in our DFT code (PAW, 480 eV, dipole correction) relaxed up to 6 Å on each side of the interface, and the same atoms of each slab alone, for up to three pairs of endings. The values are those of the pair with the highest work of separation less the cost of its two cuts, which is the potential's less what the bare slabs gain in DFT. Band edges are those of the unstrained bulk crystals in HSE06, plus any spin–orbit shift from r²SCAN in VASP, lined up by the atoms' potentials in each slab's middle, and followed to the interface along any field there.", "check_against_measurements": {"summary": "The barriers were compared with published measurements on 249 pairs, whatever face was measured and with a pair's two barriers related by its measured gap, and were 0.45 eV off for electrons and 0.53 for holes (root mean square), with the largest misses on wide gaps. Their differences between two substrates under one metal beat predicting none, though for electrons only narrowly without the gaps of over 5 eV, but those between two metals on one substrate didn't: they were 0.44 eV off against 0.38, though 70% of those measured at 0.2 eV or more had the right sign. The works were compared with those of 62 pairs, mostly from liquid drops on ceramics or glass and then raised by 28% (the median by which the solid metals' calculated surface energies exceed their liquids' measured surface tensions), and were 0.76 J/m² too high on average, most of all on nitrides, SiC and diamond, and their differences were worse than predicting none (1.04 against 0.54 J/m²). The dipole is unchecked. Where two metals' barriers were calculated to differ by 0.65 eV or more, the measured difference was typically a third of that, so a ranking of metals is the calculation's, and may not hold in real contacts. The 25 electron barriers that were calculated at 0.6 eV or less, with 1.5 eV or more for holes, were 0.5 eV too low on average. About a fifth of the library was added after this comparison: most of its magnets, ordered alloys and semimetals, every crystal of over 24 atoms, and those with Pr, Nd or a noble gas. Eleven electron barriers with those metals, seven of them Cr's, were then 0.77 eV off, or 0.43 without Cr on BN, which was 2.2 eV too low. Three more were stopped unfinished.", "properties": {"electron barrier": {"bar": "missed, with an error in a change of substrate of 0.63 eV, against a bar of 0.40 and 1.31 for predicting no change", "least_change_taken_as_resolved": "0.65 eV"}, "hole barrier": {"bar": "missed, with an error in a change of substrate of 0.80 eV, against a bar of 0.40 and 1.71 for predicting no change", "least_change_taken_as_resolved": "0.8 eV"}}, "failed": {"a barrier's change between two metals on one substrate": "an error of 0.44 eV, against a bar of 0.40 and 0.38 for predicting no change", "work of separation": "an error in a change of 1.04 J/m², against a bar of 0.45 and 0.54 for predicting no change"}}, "known_limit": "Against measurements of liquid metals on crystals with a gap, this method's works of separation did worse than predicting no change. They are those of ideal, clean faces, and can be many times the measured ones, above all on diamond, SiC and nitrides.", "warnings": ["Nothing tests how far the two crystals would react in time, or whether this interface could be grown. Other faces, endings or oxygen contents can give very different values."], "caution": "Some of these results are doubtful; see the notes after them.", "substrate": {"formula": "MoTe2", "space_group": "P6_3/mmc", "lattice_lengths_A": [3.546, 3.546, 14.239], "face": "(0001)", "cells_in_the_ending": 1, "outer_planes_before_relaxing": "Te, Mo at 1.8 Å", "on_the_relaxed_bare_face": "each element's outermost atom lies at a depth of 0.0 Å for Te and 1.8 Å for Mo", "hse06_gap_eV": 1.21, "r2scan_rvv10_gap_without_spin_orbit_coupling_eV": 0.9, "spin_orbit_coupling_included": true, "bare_ionisation_energy_eV": 5.14, "bare_electron_affinity_eV": 3.93}, "film": {"formula": "Sr3SnO", "space_group": "Pm-3m", "lattice_lengths_A": [5.131, 5.131, 5.131], "face": "(111)", "cells_in_the_ending": 1, "outer_planes_before_relaxing": "Sr₃Sn, O at 1.5 Å, Sr₃Sn at 3.0 Å", "on_the_relaxed_bare_face": "each element's outermost atom lies at a depth of 0.0 Å for Sn, 0.1 Å for Sr and 1.4 Å for O", "note": "The lattice lengths are the unstrained crystal's, and the bare levels the strained film's.", "bare_work_function_eV": 3.0}, "fit": "1 cell of Sr₃SnO(111) on 4 of MoTe₂(0001), with [01-1] along [11-20], in 43.6 Å² and 68 atoms; the film is strained by −2.3% and −2.3% in the plane and +1.1% along its normal", "values": {"electron_barrier_eV": 0.27, "hole_barrier_eV": 0.94, "work_of_separation_J_per_m2": 0.9, "shortest_distance_across_A": 3.44, "interface_dipole_eV": -1.2}, "standard_errors": {"electron_barrier_eV": 0.07, "hole_barrier_eV": 0.07, "interface_dipole_eV": 0.07}, "definitions": {"electron_barrier_eV": "The substrate's conduction edge less the Fermi level.", "hole_barrier_eV": "The Fermi level less the substrate's valence edge.", "work_of_separation_J_per_m2": "The energy to part the interface into two relaxed slabs, with the film still strained.", "shortest_distance_across_A": "The shortest distance between an atom of the substrate and one of the film.", "interface_dipole_eV": "How far joining raises the film's levels against the substrate's, from where a common vacuum level puts them.", "standard_errors": "Rough allowances for tied endings, a field in a slab, charge in r²SCAN's bands or a semimetal's gap on the k-mesh. They aren't statistical, and leave out the method's own error."}, "search": ["the learned potential PET-MAD, with D3's dispersion, relaxed 32 placings of 2 pairs of endings, and has a work of separation of 1.03 J/m² for this one", "MoTe₂ ends, before relaxing and in one cell of its face, in Te, Mo at 1.8 Å", "Sr₃SnO ends, before relaxing and in one cell of its face, in Sr₃Sn, O at 1.5 Å, Sr₃Sn at 3.0 Å"], "other_endings": ["in the same DFT with Sr₃SnO ending in O, Sr₃Sn at 1.5 Å, O at 3.0 Å, which ranks 0.30 J/m² behind: electron barrier 0.24 eV, hole barrier 0.97 eV, dipole −0.64 eV and work of separation 0.61 J/m², with a bare work function of 3.53 eV for Sr₃SnO and O–Te nearest across (its joined cell's furthest atom, of O, moved 0.66 Å)"], "bonding": "shortest distance across 3.44 Å (Sr–Te, the film's atom first); contacts within 1.17 times their covalent radii and 0.7 Å of both atoms' shortest: Sr–Te 20.7 per nm² at 3.44–3.49 Å", "structure": {"cell_A": [[7.092, 0.0, 0.0], [-3.546, 6.142, 0.0], [0.0, 0.0, 51.2]], "symbols": "Te Mo Te Te Mo Te Te Mo Te Te Mo Te Te Mo Te Te Mo Te Te Mo Te Te Mo Te Te Mo Te Te Mo Te Te Mo Te Te Mo Te Te Mo Te Te Mo Te Te Mo Te Te Mo Te O Sr Sr Sr Sn O Sr Sr Sr Sn O Sr Sr Sr Sn O Sr Sr Sr Sn", "substrate_atoms": 48, "positions_from_the_learned_potential_A": [[1.77, 1.02, 6.78], [-0.01, 2.05, 8.57], [1.77, 1.02, 10.36], [0.0, 2.05, 13.84], [1.77, 1.02, 15.63], [0.0, 2.05, 17.43], [1.77, 1.02, 20.96], [0.0, 2.05, 22.75], [1.77, 1.02, 24.55], [0.01, 2.03, 28.04], [1.78, 1.05, 29.84], [0.01, 2.03, 31.65], [-0.0, 4.09, 6.78], [-1.78, 5.12, 8.57], [-0.01, 4.09, 10.36], [-1.77, 5.12, 13.84], [0.0, 4.09, 15.63], [-1.77, 5.12, 17.43], [0.0, 4.09, 20.96], [-1.77, 5.12, 22.75], [0.0, 4.09, 24.55], [-1.76, 5.1, 28.07], [0.06, 4.06, 29.84], [-1.76, 5.1, 31.59], [5.31, 1.02, 6.78], [3.54, 2.05, 8.57], [5.31, 1.02, 10.36], [3.55, 2.05, 13.84], [5.32, 1.02, 15.63], [3.55, 2.05, 17.43], [5.32, 1.02, 20.96], [3.55, 2.05, 22.75], [5.32, 1.02, 24.55], [3.56, 2.03, 28.04], [5.34, 1.0, 29.86], [3.56, 2.03, 31.64], [3.54, 4.09, 6.78], [1.77, 5.12, 8.57], [3.54, 4.09, 10.36], [1.77, 5.12, 13.84], [3.55, 4.09, 15.63], [1.77, 5.12, 17.43], [3.55, 4.09, 20.96], [1.77, 5.12, 22.75], [3.55, 4.09, 24.55], [1.79, 5.11, 28.03], [3.52, 4.07, 29.84], [1.79, 5.11, 31.66], [-1.75, 5.1, 44.42], [1.81, 0.99, 43.54], [3.58, 4.09, 43.54], [-0.0, 4.08, 43.54], [5.35, 1.01, 43.22], [1.8, 3.06, 41.9], [1.79, 5.1, 40.44], [0.03, 2.04, 40.44], [3.56, 2.04, 40.44], [-1.75, 5.11, 40.28], [5.34, 1.01, 38.87], [-1.76, 3.05, 37.43], [0.02, 6.13, 37.43], [-3.53, 6.13, 37.43], [1.79, 3.06, 37.25], [-1.76, 5.1, 35.76], [1.79, 0.98, 34.39], [3.59, 4.1, 34.39], [-0.01, 4.09, 34.4], [5.34, 1.0, 34.67]], "relaxed_positions_A": [[1.77, 1.02, 6.78], [-0.01, 2.05, 8.57], [1.77, 1.02, 10.36], [0.0, 2.05, 13.84], [1.77, 1.02, 15.63], [0.0, 2.05, 17.43], [1.77, 1.02, 20.96], [0.0, 2.05, 22.75], [1.77, 1.02, 24.55], [-0.0, 2.03, 28.02], [1.78, 1.06, 29.81], [0.02, 2.04, 31.64], [-0.0, 4.09, 6.78], [-1.78, 5.12, 8.57], [-0.01, 4.09, 10.36], [-1.77, 5.12, 13.84], [0.0, 4.09, 15.63], [-1.77, 5.12, 17.43], [0.0, 4.09, 20.96], [-1.77, 5.12, 22.75], [0.0, 4.09, 24.55], [-1.76, 5.11, 28.06], [0.06, 4.06, 29.82], [-1.77, 5.11, 31.58], [5.31, 1.02, 6.78], [3.54, 2.05, 8.57], [5.31, 1.02, 10.36], [3.55, 2.05, 13.84], [5.32, 1.02, 15.63], [3.55, 2.05, 17.43], [5.32, 1.02, 20.96], [3.55, 2.05, 22.75], [5.32, 1.02, 24.55], [3.57, 2.03, 28.02], [5.34, 1.0, 29.84], [3.55, 2.04, 31.63], [3.54, 4.09, 6.78], [1.77, 5.12, 8.57], [3.54, 4.09, 10.36], [1.77, 5.12, 13.84], [3.55, 4.09, 15.63], [1.77, 5.12, 17.43], [3.55, 4.09, 20.96], [1.77, 5.12, 22.75], [3.55, 4.09, 24.55], [1.78, 5.12, 28.01], [3.5, 4.07, 29.81], [1.78, 5.1, 31.65], [-1.75, 5.1, 44.45], [1.81, 0.98, 43.56], [3.59, 4.08, 43.56], [0.0, 4.08, 43.57], [5.35, 1.0, 43.24], [1.8, 3.05, 41.92], [1.8, 5.09, 40.46], [0.03, 2.03, 40.46], [3.57, 2.03, 40.46], [-1.75, 5.1, 40.3], [5.34, 1.01, 38.88], [-1.75, 3.05, 37.46], [0.02, 6.12, 37.46], [-3.52, 6.12, 37.45], [1.8, 3.05, 37.28], [-1.75, 5.1, 35.79], [1.8, 0.98, 34.42], [3.59, 4.09, 34.42], [-0.0, 4.09, 34.42], [5.35, 1.0, 34.71]], "largest_force_eV_per_A": 0.057}, "notes_on_the_results": {"warnings": ["Sr₃SnO has few states at its Fermi level, which its faces, strain or doping can therefore move, and it's calculated without spin–orbit coupling. On this k-mesh its slab shows a gap of 0.14 eV, within which that level is unsure, and the standard errors allow half of it."]}, "run_times": ["structure search with the learned potential PET-MAD and D3 (68 atoms): 111 s on 16 vCPUs (AMD EPYC).", "r²SCAN+rVV10 potentials and edges of a bulk crystal in our DFT code (6 atoms): 4 s on 16 vCPUs (AMD EPYC).", "HSE06 band edges of a bulk crystal in our DFT code (6 atoms): 31 s on 16 vCPUs (Intel Xeon).", "r²SCAN+rVV10 relaxation of a slab in our DFT code, 3 runs (48 to 68 atoms): 97 to 390 s each on 16 vCPUs (AMD EPYC, Intel Xeon).", "r²SCAN+rVV10 single point of a slab in our DFT code, 2 runs (68 atoms): 398 to 607 s each on 60 vCPUs (Intel Xeon).", "r²SCAN+rVV10 single point of a slab in our DFT code (48 atoms): 168 s on 16 vCPUs (AMD EPYC).", "r²SCAN+rVV10 relaxation of a slab in our DFT code, 2 runs (20 atoms): 76 to 89 s each on 16 vCPUs (AMD EPYC).", "r²SCAN+rVV10 single point of a slab in our DFT code, 2 runs (20 atoms): 130 to 228 s each on 16 vCPUs (AMD EPYC, Intel Xeon)."]}